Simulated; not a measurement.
{"formula": "La6ZnGe2S14", "space_group": "P3", "property": "Bader charges", "method": {"name": "r²SCAN, with Bader's analysis of the density", "program": "our DFT code", "known_error": "In our tests on over 100 crystals, our DFT code's and VASP's mean charges of an element differed by 0.01 e in the median, and by about 0.3 e at most, in perchlorates, where our DFT code's match a calculation with all the electrons."}, "notes": ["Sites are numbered by element in the order of the structure's list, and are given only where an element's atoms differ by 0.05 e or more.", "A Bader charge is not an oxidation state: in a salt it's usually smaller, and in an alloy it also counts how the atoms share the space.", "Our own script averages the atoms' charges, and gives any maximum of the density on a bond between two like atoms of a non-metal or metalloid to those atoms.", "The remaining notes are on the crystal's structure and ground state.", "The gap in r²SCAN is typically 20 to 30% too narrow, by our tests."], "structure": {"cell": {"a": 10.365, "c": 5.853}, "sites": [["La", "3d", 0.125, 0.3547, 0], ["La", "3d", 0.357, 0.2301, 0.4952], ["Zn", "1a", 0, 0, 0.7433], ["Ge", "1b", "1/3", "2/3", 0.4188], ["Ge", "1c", "2/3", "1/3", 0.91], ["S", "1b", "1/3", "2/3", 0.7905], ["S", "1c", "2/3", "1/3", 0.2827], ["S", "3d", 0.0868, 0.2418, 0.5277], ["S", "3d", 0.1082, 0.5868, 0.2696], ["S", "3d", 0.2442, 0.159, 1.0015], ["S", "3d", 0.522, 0.1077, 0.7632]], "relaxed_in": "r²SCAN", "starting_structure": "a guess, made by putting other elements into another crystal's structure, and relaxing or resizing it with learned potentials"}, "values": {"mean_charges_e": {"La": 1.96, "Zn": 0.97, "Ge": 1.44, "S": -1.11}, "charges_of_unlike_sites_e": {"S1": -1.04, "S2": -1.06, "S3": -1.21, "S4": -1.04, "S5": -1.23, "S6": -1.03}, "mean_basin_volumes_Å3": {"La": 20.7, "Zn": 11.7, "Ge": 12.1, "S": 27.4}}, "ground_state": {"method": "r²SCAN", "program": "our DFT code", "energy_above_hull_meV_per_atom": 0, "magnetic_order": "none"}, "run_times": {"this_property": ["Our DFT code, r²SCAN single point with Bader charges (23 atoms, 112 k-points): 26 s on 16 vCPUs (AMD EPYC)."]}}